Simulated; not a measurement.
{"series": "Ordered monolayers: R–SH → RS* + ½ H₂; bare Re(0001); 3.81 molecules per nm²", "what_changes": "the tail", "about": "These values are gathered from the members' own records, and the series may have further members that aren't given here. A pair of members is compared in the methods that have both. The methods disagree on it if two put it in opposite orders, each by more than any stated margin, and it's otherwise too close to tell if one is within that margin. Signs are counted likewise. A percentage is null where the mean size is within the margin. Agreement between methods doesn't show that they're right.", "quantities": [{"quantity": "the energy of the equation, per molecule, in eV", "methods_and_checks": ["Plane-wave PAW DFT in VASP 6.6.1, at 0 K with no vibrations. rev-vdW-DF2 relaxed the structures, and r²SCAN+rVV10, optB88-vdW and BEEF-vdW are single points on those. These calculations missed our marks against measured monolayers, as their changes of work function are off by 69 to 87%, mostly too negative, and their energies are unchecked. A second, harder search of 55 random layers found a packing over 0.1 eV lower for 3 of them, by up to 0.3 eV (16%). It moved their changes of work function, which depend strongly on the packing, by about 0.14 eV (12%) on average, and by up to 1.6 eV."], "members": [{"member": "R = butyl", "rev-vdW-DF2": -2.38, "r²SCAN+rVV10": -2.56, "optB88-vdW": -2.38, "BEEF-vdW": -1.89}, {"member": "R = phenyl", "note": "A ring has leant over, and binds the metal through its own carbons, so its values are unlike an upright layer's, which in BEEF-vdW is often the lower.", "rev-vdW-DF2": -2.51, "r²SCAN+rVV10": -2.73, "optB88-vdW": -2.37, "BEEF-vdW": -1.74}, {"member": "R = octyl", "rev-vdW-DF2": -2.75, "r²SCAN+rVV10": -2.93, "optB88-vdW": -2.89, "BEEF-vdW": -2.22}, {"member": "R = 1H,1H,2H,2H-perfluorodecyl", "rev-vdW-DF2": -2.66, "r²SCAN+rVV10": -3.09, "optB88-vdW": -3.04, "BEEF-vdW": -2.38}, {"member": "R = dodecyl", "rev-vdW-DF2": -3.1, "r²SCAN+rVV10": -3.3, "optB88-vdW": -3.38, "BEEF-vdW": -2.48}, {"member": "R = octadecyl", "rev-vdW-DF2": -3.55, "r²SCAN+rVV10": -3.73, "optB88-vdW": -4.04, "BEEF-vdW": -2.97}], "agreement": {"margin": 0.1, "all methods": {"on_each_member's_sign": {"agree": 6, "disagree": 0}, "on_each_pair's_order": {"agree": 12, "disagree": 1, "too_close_to_tell": 2}}, "r²SCAN+rVV10 against rev-vdW-DF2": {"on_each_member's_sign": {"agree": 6, "disagree": 0}, "on_each_pair's_order": {"agree": 14, "disagree": 0, "too_close_to_tell": 1}, "mean_difference": -0.232, "mean_absolute_difference_as_percent_of_the_mean_size": 8.2, "mean_absolute_difference_in_changes_between_members_as_percent_of_their_mean_size": 18.0}, "optB88-vdW against rev-vdW-DF2": {"on_each_member's_sign": {"agree": 6, "disagree": 0}, "on_each_pair's_order": {"agree": 13, "disagree": 0, "too_close_to_tell": 2}, "mean_difference": -0.192, "mean_absolute_difference_as_percent_of_the_mean_size": 8.4, "mean_absolute_difference_in_changes_between_members_as_percent_of_their_mean_size": 57.5}, "BEEF-vdW against rev-vdW-DF2": {"on_each_member's_sign": {"agree": 6, "disagree": 0}, "on_each_pair's_order": {"agree": 12, "disagree": 1, "too_close_to_tell": 2}, "mean_difference": 0.545, "mean_absolute_difference_as_percent_of_the_mean_size": 19.3, "mean_absolute_difference_in_changes_between_members_as_percent_of_their_mean_size": 37.5}}}, {"quantity": "the change of work function, in eV", "methods_and_checks": ["Plane-wave PAW DFT in VASP 6.6.1, at 0 K with no vibrations. rev-vdW-DF2 relaxed the structures, and r²SCAN+rVV10, optB88-vdW and BEEF-vdW are single points on those. These calculations missed our marks against measured monolayers, as their changes of work function are off by 69 to 87%, mostly too negative, and their energies are unchecked. A second, harder search of 55 random layers found a packing over 0.1 eV lower for 3 of them, by up to 0.3 eV (16%). It moved their changes of work function, which depend strongly on the packing, by about 0.14 eV (12%) on average, and by up to 1.6 eV."], "members": [{"member": "R = butyl", "rev-vdW-DF2": -1.69, "r²SCAN+rVV10": -1.75, "optB88-vdW": -1.62, "BEEF-vdW": -1.54}, {"member": "R = phenyl", "note": "A ring has leant over, and binds the metal through its own carbons, so its values are unlike an upright layer's, which in BEEF-vdW is often the lower.", "rev-vdW-DF2": -1.66, "r²SCAN+rVV10": -1.73, "optB88-vdW": -1.59, "BEEF-vdW": -1.51}, {"member": "R = octyl", "rev-vdW-DF2": -1.66, "r²SCAN+rVV10": -1.71, "optB88-vdW": -1.61, "BEEF-vdW": -1.51}, {"member": "R = 1H,1H,2H,2H-perfluorodecyl"}, {"member": "R = dodecyl", "rev-vdW-DF2": -1.74, "r²SCAN+rVV10": -1.8, "optB88-vdW": -1.67, "BEEF-vdW": -1.6}, {"member": "R = octadecyl", "rev-vdW-DF2": -1.9, "r²SCAN+rVV10": -1.96, "optB88-vdW": -1.84, "BEEF-vdW": -1.77}]}]}